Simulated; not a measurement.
{"formula": "Fr2LiF3", "space_group": "C2/m", "property": "orbital make-up of the electronic states", "method": {"name": "r²SCAN, with Löwdin's projections of the states", "program": "our DFT code", "known_error": "In our tests on 61 crystals, our DFT code and VASP agreed within 0.05 eV on a centre and 1 point on a share nine times in ten, but another choice of orbitals often changes a share by 10 to 60% of itself, and typically moves a centre by 0.1 eV, or by 0.3 for an early metal's d and 0.7 for a metal's p."}, "notes": ["Our DFT code projects the states on free atoms' orbitals, made orthogonal by Löwdin's method, and our own script averages over energy, so counts and shares are approximate.", "A shell's centre is the mean energy of the middle 80% of its filled states, over all its element's atoms, and its marks are the means around their 10% and 90% points. Its count includes its share of the bonds, so a formally empty shell has one too.", "What a shell has below the lowest energy that is counted, as in the 2s bands of N, O and F, is left out, so its count can be short.", "Energies are from the valence-band top, and states are counted down to −12 eV. A shell may have gaps between its marks, so its centre is a mean and needn't be a level. Weight in a distant band can pull a mark far out, and the centre too.", "The shares of the highest filled and the lowest empty state are means over any states that are degenerate with them. Those within 0.3 eV can differ, since a flatter band nearby can outweigh that state.", "The values leave out spin–orbit coupling.", "The remaining notes are on the crystal's structure and ground state.", "Rough estimates, from structures that learned potentials relaxed, put some other structures of this formula higher, and DFT didn't calculate them.", "Nearly all the compounds of Fr from which the hull is built are copies of like elements' compounds, so a missing competing phase is likelier than usual.", "The gap of a halide in r²SCAN is typically 25 to 35% too narrow, by our tests.", "With spin–orbit coupling a gap in r²SCAN is usually too narrow, so it needn't be nearer the real one than the gap without."], "caution": "Some of these results are doubtful; see the notes after them.", "values": {"filled_shells": {"F 2p": {"electrons_per_atom": 5.8, "centre_eV": -0.64, "lower_mark_eV": -1.5, "upper_mark_eV": -0.2}}, "shares_within_0.3_eV_of_the_valence_band_top_percent": {"F 2p": 92, "the rest": 8}, "shares_within_0.3_eV_of_the_conduction_band_bottom_percent": {"F 2p": 1, "the rest": 99}, "shares_of_the_highest_filled_state_percent": {"F 2p": 91, "the rest": 9}, "shares_of_the_lowest_empty_state_percent": {"the rest": 100}}, "structure": {"cell": {"a": 12.228, "b": 6.24, "c": 8.602, "beta": 126.26}, "sites": [["Fr", "4i", 0.0779, 0, 0.3447], ["Fr", "4i", 0.3165, 0, 0.1902], ["Li", "4i", 0.3894, 0, 0.8316], ["F", "4g", 0, 0.2781, 0], ["F", "4i", 0.2167, 0, 0.777], ["F", "4i", 0.3844, 0, 0.6084]], "relaxed_in": "r²SCAN", "starting_structure": "a guess, made by putting other elements into another crystal's structure, with its cell estimated from like compounds, by learned potentials and a fit to DFT's volumes"}, "ground_state": {"method": "r²SCAN", "program": "our DFT code", "energy_above_hull_meV_per_atom": 12, "magnetic_order": "none"}, "notes_on_the_results": {"notes": ["The rest of the states lies in shells that aren't named, such as most elements' outer s, or in no orbital, as between the atoms. At the conduction-band bottom it is so large that the named shells are a poor description. Most metals' empty p shells aren't projected on, so their neighbours' counts and shares take in part of that weight."]}, "run_times": {"this_property": ["Our DFT code, r²SCAN single point with density of states (12 atoms, 5×5×5 k-mesh, 11×11×11 k-mesh for the density of states): 97 s on 16 vCPUs (Intel Xeon)."]}}